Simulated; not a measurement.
{"formula": "BaRh4As2", "space_group": "P4_2/mnm", "property": "plasma frequency and Fermi velocity", "method": {"name": "r²SCAN", "program": "The DFT code and BoltzTraP2 26.3.1", "known_error": "In our tests on 28 metals, its plasma frequencies missed the measured ones by 13% in the median and were mostly too high, most of all in the magnets Fe and FeSn, at 1.7 and 2.6 times the measured."}, "notes": ["BoltzTraP2 interpolated the bands from 100 irreducible k-points. The sums over the Fermi surface are at 300 K, without spin–orbit coupling. The plasma frequency is Drude's, unscreened. All electrons are taken to have one mean free path λ, which isn't calculated. Correlations that make electrons heavier are left out."], "values": {"plasma_frequency_eV": 3.53, "rms_fermi_velocity_1e5_m_per_s": 3.57, "resistivity_times_mean_free_path_1e-16_ohm_m2": 14.7, "lowest_plasma_frequency_eV": 2.47, "highest_plasma_frequency_eV": 5.02, "resistivity_times_mean_free_path_along_best_axis_1e-16_ohm_m2": 7.27, "resistivity_times_mean_free_path_along_worst_axis_1e-16_ohm_m2": 30.3}, "structure": {"cell": {"a": 8, "c": 3.826}, "sites": [["Ba", "2a", 0, 0, 0], ["Rh", "8i", 0.1568, 0.5787, 0], ["As", "4f", 0.2711, 0.2711, 0]], "relaxed_in": "r²SCAN", "starting_structure": "a guess, made by putting other elements into a known structure and scaling its cell"}, "ground_state": {"method": "r²SCAN", "program": "dft", "energy_above_hull_meV_per_atom": 115, "magnetic_order": "none"}, "notes_on_the_results": {"notes": ["The plasma frequency is 2.47 eV in the ab plane and 5.02 along c, with a root mean square of 3.53. On their own k-mesh, these sums have 0.65 states per eV and atom at the Fermi level.", "The resistivity times λ is 30.3 × 10⁻¹⁶ Ω m² in the ab plane and 7.27 along c, with a harmonic mean of 14.7."]}, "run_times": {"this_property": ["r²SCAN single point with band energies (14 atoms, 180 k-points, bands at 42 k-points): 50 s on 4 vCPUs (Intel Xeon).", "r²SCAN single point with band energies, 2 runs (14 atoms, 180 k-points): 29 s (bands at 100 k-points) and 34 s (bands at 320 k-points) on 16 vCPUs (Intel Xeon).", "BoltzTraP2, band interpolation and Boltzmann transport, 2 runs (14 atoms, 9 bands): 3 s (42 irreducible k-points) and 3 s (100 irreducible k-points) on 4 vCPUs (AMD EPYC).", "Together these used 21 vCPU-minutes."]}}